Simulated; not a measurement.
{"series": "Thermal ALD on HfSi(210) with SiH2I2", "what_changes": "the metal's precursor", "about": "These values are gathered from the members' own records, and the series may have further members that aren't given here. A pair of members is compared in the methods that have both. The methods disagree on it if two put it in opposite orders, each by more than any stated margin, and it's otherwise too close to tell if one is within that margin. Signs are counted likewise. A percentage is null where the mean size is within the margin. Agreement between methods doesn't show that they're right.", "quantities": [{"quantity": "the lowest temperature at which one dose of the precursor by itself leaves a C atom a nm² in broken ligands, in K", "methods_and_checks": ["Our own mean-field simulations of thermal ALD on one face of the film, every 25 °C from 50 to 650 °C, with rate constants from plane-wave DFT: rev-vdW-DF2's structures and vibrations, and each functional's single points. Doses are 10 Pa of the precursor for 2 s and 100 Pa of each co-reactant for 10 s. optB88-vdW is close kin to rev-vdW-DF2, and RPBE has no dispersion, which can give a molecule a false barrier to landing. The model has only the film's own surface and buries free carbon only where a quantity says so, so it can miss the decomposition that ends a real window. It assumes that by-products never return, so that an uphill cycle can run, that a dose of Si or B limits itself, and that just one layer of a compound film can react in a cycle, and mixes freely. It also assumes that H and a co-reactant's own species don't crowd the precursor's, though in DFT's layers they do. Many windows rest on that, so a note gives rev-vdW-DF2's value with shared crowding where it differs. Each cycle has its own list of steps, whose choice can change a carbon-bearing precursor's growth hundreds of times, and decide whether there is any. A full layer can jam, since a step's products need their whole size in it, which can give a false lack of growth. Growth can be very sensitive to those sizes: making one residue 7% smaller cut one cycle's a hundredfold, and giving fragments that differ only in H their own sizes, in place of one, moved some onsets by over 200 K, in several functionals alike. Growth counts as the film's where it's near its composition, the precursor doesn't go on depositing with its residues, and no one foreign solid stays favoured, with over one atom a nm² of its foreign elements on the face, through all the doses (in unlimited growth, the precursor's) of the last cycle, or of most of the last ones where they swing. One usually is after some dose, so a real film may be impure. Growth doesn't count as self-limited where a longer dose of the precursor, or of a co-reactant with Al or Zn, was found to raise the deposit steeply, to several layers. All four functionals put every checked deposition from a halide, a carbonyl or RuO4 too far uphill, by about half of its enthalpy's mean size, so a lack of growth, or etching, may be false even where they agree. This model missed our pass mark against published processes (70% of each outcome right, and temperatures within 50 K, better than guessing their median and 75% in order). So did an earlier version, whose cases guided its changes. It ran at its own doses, on flat faces, and is fitted to no case, but wasn't built blind to any. Growth counted, self-limited or not, at any temperature that the paper tried, unless one foreign solid stayed favoured. The figures are rev-vdW-DF2's. Its new cases are too few for a pass. Of 6 processes that grew the metal, it grew it in 3, but all of those are just old cases with one more dose. In 6 that grew an oxide or a nitride, it grew no metal, but nothing else either. For 7 precursors, its temperatures of decomposition were a mean 219 K from the published ones (42% of the absolute temperature; +162 K with its sign), or 120 K (23%; +40 K) if their carbon can become graphite, against 85 K for guessing their median. Many of the published ones are only upper bounds, and one is disputed. On the old cases, which are no test of the changes, it grew the metal in 19 of the 24 that did (RPBE in 4, and rev-vdW-DF2 in 2 if every adsorbate crowds every other), and wrongly in 3 of the 11 that didn't. It was off by 78 K (16%; +58 K) in 18 lowest reported temperatures of growth, against 47 K for guessing, and by 267 K (50%; +255 K) in 8 of decomposition, or 126 K (24%; +37 K) with graphite, against 86 K. Temperatures outside 50 to 650 °C count as those ends, and without graphite 9 of the 15 precursors didn't decompose below 650 °C. Most of the processes that grew the metal burn the ligands of Ru, Rh or Ir, and none confirms the model's growth from a chloride, or of a silicide or an aluminide. The model also missed our pass mark on published processes for Co, Cu, Ni, Pt, W and four nitrides, with no silicide or aluminide among them. They were listed beforehand, but the model was then changed after runs on closely related cycles, and a few weren't calculated. In rev-vdW-DF2 it grew the metal in 13 of 15 that did (7 if every adsorbate crowds every other, and 4 in RPBE), though two of those were only a Cu precursor's own decomposition. The count stayed at 13 until more of nitrogen's steps were added, which made it 14, but that came after these results had been seen, so the gain is no test. It grew the metal in just 2 of 12 more that had been set aside as poorer tests. It grew a conducting nitride in 2 of 10 that did, and only from 450 °C. Of 28 that gave an oxide, another nitride or nothing, it wrongly grew the conductor in 11 (4 with that crowding), and nothing in 14. With O₂ or O₃ as the only co-reactant, all 12 processes of Co, Cu, Ni and W really gave oxides, but it gave the metal in 7. It was off by a mean 122 K (23% of the absolute temperature; +89 K with its sign) in 11 lowest reported temperatures of growth, most of all on the nitrides, against 79 K for guessing their median. In 11 temperatures of decomposition, many only bounds and none on Cu or Ni, it was off by 264 K (51%; +264 K), or 135 K (26%; +84 K) with graphite, against 66 K. Those figures count as 650 °C the 2 that didn't grow below that, and the 7 that didn't decompose (1 with graphite)."], "members": [{"member": "Hf(CH3)2Cp2", "note": "None up to 923 K in RPBE. Perhaps lower in optB88-vdW. With shared crowding, 373 K. The precursor's carbon has no sink in the model's main runs, so any that stays shuts the face, and limits the growth by assumption. A lack of deposition by the precursor alone, or a window's upper end, is therefore no sign that it's stable. In the other limit, if its carbon can also become graphite with no barrier, which may be too easy, the precursor alone first goes on depositing at 575 °C in rev-vdW-DF2. Only bare C atoms and chains become graphite, so any other fragments can jam the face, and delay that by over 100 K."}, {"member": "Hf(CH3O)(MeCp)2(CH3)", "note": "None up to 923 K in RPBE. Perhaps lower in rev-vdW-DF2. With shared crowding, 373 K. The precursor's carbon has no sink in the model's main runs, so any that stays shuts the face, and limits the growth by assumption. A lack of deposition by the precursor alone, or a window's upper end, is therefore no sign that it's stable. In the other limit, if its carbon can also become graphite with no barrier, which may be too easy, the precursor alone first goes on depositing at 650 °C in rev-vdW-DF2. Only bare C atoms and chains become graphite, so any other fragments can jam the face, and delay that by over 100 K.", "optB88-vdW": 373.0}, {"member": "Hf(N(CH3)2)3Cp", "note": "None up to 923 K in RPBE. Perhaps lower in rev-vdW-DF2. The precursor's carbon has no sink in the model's main runs, so any that stays shuts the face, and limits the growth by assumption. A lack of deposition by the precursor alone, or a window's upper end, is therefore no sign that it's stable. In the other limit, if its carbon can also become graphite with no barrier, which may be too easy, the precursor alone first goes on depositing at 575 °C in rev-vdW-DF2. Only bare C atoms and chains become graphite, so any other fragments can jam the face, and delay that by over 100 K.", "r²SCAN+rVV10": 423.0}, {"member": "Hf(N(CH3)2)4", "note": "None up to 923 K in RPBE. Perhaps lower in rev-vdW-DF2, r²SCAN+rVV10 and optB88-vdW. With shared crowding, 473 K. Any metal from the precursor by itself grows at this compound face's rates, though it would soon cover the face, so such growth may be false. The precursor's carbon has no sink in the model's main runs, so any that stays shuts the face, and limits the growth by assumption. A lack of deposition by the precursor alone, or a window's upper end, is therefore no sign that it's stable. In the other limit, if its carbon can also become graphite with no barrier, which may be too easy, the precursor alone first goes on depositing at 250 °C in rev-vdW-DF2. Only bare C atoms and chains become graphite, so any other fragments can jam the face, and delay that by over 100 K. Near or below the simulated amounts of N*, DFT's layers rebuild the face or react, so their saturation is unsure, and a real face may go on reacting."}, {"member": "HfCp2Cl2", "note": "Perhaps lower in r²SCAN+rVV10 and optB88-vdW. With shared crowding, 373 K. The precursor's carbon has no sink in the model's main runs, so any that stays shuts the face, and limits the growth by assumption. A lack of deposition by the precursor alone, or a window's upper end, is therefore no sign that it's stable. In the other limit, if its carbon can also become graphite with no barrier, which may be too easy, the precursor alone first goes on depositing at 575 °C in rev-vdW-DF2. Only bare C atoms and chains become graphite, so any other fragments can jam the face, and delay that by over 100 K.", "RPBE": 723.0}, {"member": "HfCpCl3", "note": "None up to 923 K in RPBE. Perhaps lower in rev-vdW-DF2, r²SCAN+rVV10 and optB88-vdW. The precursor's carbon has no sink in the model's main runs, so any that stays shuts the face, and limits the growth by assumption. A lack of deposition by the precursor alone, or a window's upper end, is therefore no sign that it's stable. In the other limit, if its carbon can also become graphite with no barrier, which may be too easy, the precursor alone first goes on depositing at 575 °C in rev-vdW-DF2. Only bare C atoms and chains become graphite, so any other fragments can jam the face, and delay that by over 100 K."}]}, {"quantity": "the lowest temperature at which the precursor by itself goes on depositing if its carbon can also become graphite with no barrier, in K", "methods_and_checks": ["Our own mean-field simulations of thermal ALD on one face of the film, every 25 °C from 50 to 650 °C, with rate constants from plane-wave DFT: rev-vdW-DF2's structures and vibrations, and each functional's single points. Doses are 10 Pa of the precursor for 2 s and 100 Pa of each co-reactant for 10 s. optB88-vdW is close kin to rev-vdW-DF2, and RPBE has no dispersion, which can give a molecule a false barrier to landing. The model has only the film's own surface and buries free carbon only where a quantity says so, so it can miss the decomposition that ends a real window. It assumes that by-products never return, so that an uphill cycle can run, that a dose of Si or B limits itself, and that just one layer of a compound film can react in a cycle, and mixes freely. It also assumes that H and a co-reactant's own species don't crowd the precursor's, though in DFT's layers they do. Many windows rest on that, so a note gives rev-vdW-DF2's value with shared crowding where it differs. Each cycle has its own list of steps, whose choice can change a carbon-bearing precursor's growth hundreds of times, and decide whether there is any. A full layer can jam, since a step's products need their whole size in it, which can give a false lack of growth. Growth can be very sensitive to those sizes: making one residue 7% smaller cut one cycle's a hundredfold, and giving fragments that differ only in H their own sizes, in place of one, moved some onsets by over 200 K, in several functionals alike. Growth counts as the film's where it's near its composition, the precursor doesn't go on depositing with its residues, and no one foreign solid stays favoured, with over one atom a nm² of its foreign elements on the face, through all the doses (in unlimited growth, the precursor's) of the last cycle, or of most of the last ones where they swing. One usually is after some dose, so a real film may be impure. Growth doesn't count as self-limited where a longer dose of the precursor, or of a co-reactant with Al or Zn, was found to raise the deposit steeply, to several layers. All four functionals put every checked deposition from a halide, a carbonyl or RuO4 too far uphill, by about half of its enthalpy's mean size, so a lack of growth, or etching, may be false even where they agree. This model missed our pass mark against published processes (70% of each outcome right, and temperatures within 50 K, better than guessing their median and 75% in order). So did an earlier version, whose cases guided its changes. It ran at its own doses, on flat faces, and is fitted to no case, but wasn't built blind to any. Growth counted, self-limited or not, at any temperature that the paper tried, unless one foreign solid stayed favoured. The figures are rev-vdW-DF2's. Its new cases are too few for a pass. Of 6 processes that grew the metal, it grew it in 3, but all of those are just old cases with one more dose. In 6 that grew an oxide or a nitride, it grew no metal, but nothing else either. For 7 precursors, its temperatures of decomposition were a mean 219 K from the published ones (42% of the absolute temperature; +162 K with its sign), or 120 K (23%; +40 K) if their carbon can become graphite, against 85 K for guessing their median. Many of the published ones are only upper bounds, and one is disputed. On the old cases, which are no test of the changes, it grew the metal in 19 of the 24 that did (RPBE in 4, and rev-vdW-DF2 in 2 if every adsorbate crowds every other), and wrongly in 3 of the 11 that didn't. It was off by 78 K (16%; +58 K) in 18 lowest reported temperatures of growth, against 47 K for guessing, and by 267 K (50%; +255 K) in 8 of decomposition, or 126 K (24%; +37 K) with graphite, against 86 K. Temperatures outside 50 to 650 °C count as those ends, and without graphite 9 of the 15 precursors didn't decompose below 650 °C. Most of the processes that grew the metal burn the ligands of Ru, Rh or Ir, and none confirms the model's growth from a chloride, or of a silicide or an aluminide. The model also missed our pass mark on published processes for Co, Cu, Ni, Pt, W and four nitrides, with no silicide or aluminide among them. They were listed beforehand, but the model was then changed after runs on closely related cycles, and a few weren't calculated. In rev-vdW-DF2 it grew the metal in 13 of 15 that did (7 if every adsorbate crowds every other, and 4 in RPBE), though two of those were only a Cu precursor's own decomposition. The count stayed at 13 until more of nitrogen's steps were added, which made it 14, but that came after these results had been seen, so the gain is no test. It grew the metal in just 2 of 12 more that had been set aside as poorer tests. It grew a conducting nitride in 2 of 10 that did, and only from 450 °C. Of 28 that gave an oxide, another nitride or nothing, it wrongly grew the conductor in 11 (4 with that crowding), and nothing in 14. With O₂ or O₃ as the only co-reactant, all 12 processes of Co, Cu, Ni and W really gave oxides, but it gave the metal in 7. It was off by a mean 122 K (23% of the absolute temperature; +89 K with its sign) in 11 lowest reported temperatures of growth, most of all on the nitrides, against 79 K for guessing their median. In 11 temperatures of decomposition, many only bounds and none on Cu or Ni, it was off by 264 K (51%; +264 K), or 135 K (26%; +84 K) with graphite, against 66 K. Those figures count as 650 °C the 2 that didn't grow below that, and the 7 that didn't decompose (1 with graphite)."], "members": [{"member": "Hf(CH3)2Cp2", "note": "No temperature can be given in r²SCAN+rVV10 and RPBE. With shared crowding, 873 K. The precursor's carbon has no sink in the model's main runs, so any that stays shuts the face, and limits the growth by assumption. A lack of deposition by the precursor alone, or a window's upper end, is therefore no sign that it's stable. In the other limit, if its carbon can also become graphite with no barrier, which may be too easy, the precursor alone first goes on depositing at 575 °C in rev-vdW-DF2. Only bare C atoms and chains become graphite, so any other fragments can jam the face, and delay that by over 100 K.", "rev-vdW-DF2": 848.0, "optB88-vdW": 823.0}, {"member": "Hf(CH3O)(MeCp)2(CH3)", "note": "No temperature can be given in r²SCAN+rVV10 and RPBE. The precursor's carbon has no sink in the model's main runs, so any that stays shuts the face, and limits the growth by assumption. A lack of deposition by the precursor alone, or a window's upper end, is therefore no sign that it's stable. In the other limit, if its carbon can also become graphite with no barrier, which may be too easy, the precursor alone first goes on depositing at 650 °C in rev-vdW-DF2. Only bare C atoms and chains become graphite, so any other fragments can jam the face, and delay that by over 100 K.", "rev-vdW-DF2": 923.0, "optB88-vdW": 898.0}, {"member": "Hf(N(CH3)2)3Cp", "note": "No temperature can be given in RPBE. The precursor's carbon has no sink in the model's main runs, so any that stays shuts the face, and limits the growth by assumption. A lack of deposition by the precursor alone, or a window's upper end, is therefore no sign that it's stable. In the other limit, if its carbon can also become graphite with no barrier, which may be too easy, the precursor alone first goes on depositing at 575 °C in rev-vdW-DF2. Only bare C atoms and chains become graphite, so any other fragments can jam the face, and delay that by over 100 K.", "rev-vdW-DF2": 848.0, "r²SCAN+rVV10": 923.0, "optB88-vdW": 798.0}, {"member": "Hf(N(CH3)2)4", "note": "No temperature can be given in RPBE. With shared crowding, 548 K. Any metal from the precursor by itself grows at this compound face's rates, though it would soon cover the face, so such growth may be false. The precursor's carbon has no sink in the model's main runs, so any that stays shuts the face, and limits the growth by assumption. A lack of deposition by the precursor alone, or a window's upper end, is therefore no sign that it's stable. In the other limit, if its carbon can also become graphite with no barrier, which may be too easy, the precursor alone first goes on depositing at 250 °C in rev-vdW-DF2. Only bare C atoms and chains become graphite, so any other fragments can jam the face, and delay that by over 100 K. Near or below the simulated amounts of N*, DFT's layers rebuild the face or react, so their saturation is unsure, and a real face may go on reacting.", "rev-vdW-DF2": 523.0, "r²SCAN+rVV10": 623.0, "optB88-vdW": 548.0}, {"member": "HfCp2Cl2", "note": "No temperature can be given in r²SCAN+rVV10. With shared crowding, 798 K. The precursor's carbon has no sink in the model's main runs, so any that stays shuts the face, and limits the growth by assumption. A lack of deposition by the precursor alone, or a window's upper end, is therefore no sign that it's stable. In the other limit, if its carbon can also become graphite with no barrier, which may be too easy, the precursor alone first goes on depositing at 575 °C in rev-vdW-DF2. Only bare C atoms and chains become graphite, so any other fragments can jam the face, and delay that by over 100 K.", "rev-vdW-DF2": 848.0, "optB88-vdW": 748.0, "RPBE": 823.0}, {"member": "HfCpCl3", "note": "No temperature can be given in r²SCAN+rVV10 and RPBE. The precursor's carbon has no sink in the model's main runs, so any that stays shuts the face, and limits the growth by assumption. A lack of deposition by the precursor alone, or a window's upper end, is therefore no sign that it's stable. In the other limit, if its carbon can also become graphite with no barrier, which may be too easy, the precursor alone first goes on depositing at 575 °C in rev-vdW-DF2. Only bare C atoms and chains become graphite, so any other fragments can jam the face, and delay that by over 100 K.", "rev-vdW-DF2": 848.0, "optB88-vdW": 798.0}], "agreement": {"margin": 25.0, "all methods but RPBE": {"on_each_member's_sign": {"agree": 6, "disagree": 0}, "on_each_pair's_order": {"agree": 9, "disagree": 0, "too_close_to_tell": 6}}, "all methods": {"on_each_member's_sign": {"agree": 6, "disagree": 0}, "on_each_pair's_order": {"agree": 9, "disagree": 0, "too_close_to_tell": 6}}, "optB88-vdW against rev-vdW-DF2": {"on_each_member's_sign": {"agree": 6, "disagree": 0}, "on_each_pair's_order": {"agree": 9, "disagree": 0, "too_close_to_tell": 6}, "mean_difference": -37.5, "mean_absolute_difference_as_percent_of_the_mean_size": 5.7, "mean_absolute_difference_in_changes_between_members_as_percent_of_their_mean_size": 36.2}, "r²SCAN+rVV10 against rev-vdW-DF2": {"on_each_member's_sign": {"agree": 2, "disagree": 0}, "on_each_pair's_order": {"agree": 1, "disagree": 0}, "mean_difference": 87.5, "mean_absolute_difference_as_percent_of_the_mean_size": 12.8, "mean_absolute_difference_in_changes_between_members_as_percent_of_their_mean_size": 7.7}}}, {"quantity": "the width of the film's window of self-limited growth up to 400 °C, in K (25 for each temperature in it)", "methods_and_checks": ["Our own mean-field simulations of thermal ALD on one face of the film, every 25 °C from 50 to 650 °C, with rate constants from plane-wave DFT: rev-vdW-DF2's structures and vibrations, and each functional's single points. Doses are 10 Pa of the precursor for 2 s and 100 Pa of each co-reactant for 10 s. optB88-vdW is close kin to rev-vdW-DF2, and RPBE has no dispersion, which can give a molecule a false barrier to landing. The model has only the film's own surface and buries free carbon only where a quantity says so, so it can miss the decomposition that ends a real window. It assumes that by-products never return, so that an uphill cycle can run, that a dose of Si or B limits itself, and that just one layer of a compound film can react in a cycle, and mixes freely. It also assumes that H and a co-reactant's own species don't crowd the precursor's, though in DFT's layers they do. Many windows rest on that, so a note gives rev-vdW-DF2's value with shared crowding where it differs. Each cycle has its own list of steps, whose choice can change a carbon-bearing precursor's growth hundreds of times, and decide whether there is any. A full layer can jam, since a step's products need their whole size in it, which can give a false lack of growth. Growth can be very sensitive to those sizes: making one residue 7% smaller cut one cycle's a hundredfold, and giving fragments that differ only in H their own sizes, in place of one, moved some onsets by over 200 K, in several functionals alike. Growth counts as the film's where it's near its composition, the precursor doesn't go on depositing with its residues, and no one foreign solid stays favoured, with over one atom a nm² of its foreign elements on the face, through all the doses (in unlimited growth, the precursor's) of the last cycle, or of most of the last ones where they swing. One usually is after some dose, so a real film may be impure. Growth doesn't count as self-limited where a longer dose of the precursor, or of a co-reactant with Al or Zn, was found to raise the deposit steeply, to several layers. All four functionals put every checked deposition from a halide, a carbonyl or RuO4 too far uphill, by about half of its enthalpy's mean size, so a lack of growth, or etching, may be false even where they agree. This model missed our pass mark against published processes (70% of each outcome right, and temperatures within 50 K, better than guessing their median and 75% in order). So did an earlier version, whose cases guided its changes. It ran at its own doses, on flat faces, and is fitted to no case, but wasn't built blind to any. Growth counted, self-limited or not, at any temperature that the paper tried, unless one foreign solid stayed favoured. The figures are rev-vdW-DF2's. Its new cases are too few for a pass. Of 6 processes that grew the metal, it grew it in 3, but all of those are just old cases with one more dose. In 6 that grew an oxide or a nitride, it grew no metal, but nothing else either. For 7 precursors, its temperatures of decomposition were a mean 219 K from the published ones (42% of the absolute temperature; +162 K with its sign), or 120 K (23%; +40 K) if their carbon can become graphite, against 85 K for guessing their median. Many of the published ones are only upper bounds, and one is disputed. On the old cases, which are no test of the changes, it grew the metal in 19 of the 24 that did (RPBE in 4, and rev-vdW-DF2 in 2 if every adsorbate crowds every other), and wrongly in 3 of the 11 that didn't. It was off by 78 K (16%; +58 K) in 18 lowest reported temperatures of growth, against 47 K for guessing, and by 267 K (50%; +255 K) in 8 of decomposition, or 126 K (24%; +37 K) with graphite, against 86 K. Temperatures outside 50 to 650 °C count as those ends, and without graphite 9 of the 15 precursors didn't decompose below 650 °C. Most of the processes that grew the metal burn the ligands of Ru, Rh or Ir, and none confirms the model's growth from a chloride, or of a silicide or an aluminide. The model also missed our pass mark on published processes for Co, Cu, Ni, Pt, W and four nitrides, with no silicide or aluminide among them. They were listed beforehand, but the model was then changed after runs on closely related cycles, and a few weren't calculated. In rev-vdW-DF2 it grew the metal in 13 of 15 that did (7 if every adsorbate crowds every other, and 4 in RPBE), though two of those were only a Cu precursor's own decomposition. The count stayed at 13 until more of nitrogen's steps were added, which made it 14, but that came after these results had been seen, so the gain is no test. It grew the metal in just 2 of 12 more that had been set aside as poorer tests. It grew a conducting nitride in 2 of 10 that did, and only from 450 °C. Of 28 that gave an oxide, another nitride or nothing, it wrongly grew the conductor in 11 (4 with that crowding), and nothing in 14. With O₂ or O₃ as the only co-reactant, all 12 processes of Co, Cu, Ni and W really gave oxides, but it gave the metal in 7. It was off by a mean 122 K (23% of the absolute temperature; +89 K with its sign) in 11 lowest reported temperatures of growth, most of all on the nitrides, against 79 K for guessing their median. In 11 temperatures of decomposition, many only bounds and none on Cu or Ni, it was off by 264 K (51%; +264 K), or 135 K (26%; +84 K) with graphite, against 66 K. Those figures count as 650 °C the 2 that didn't grow below that, and the 7 that didn't decompose (1 with graphite)."], "members": [{"member": "Hf(CH3)2Cp2", "note": "The precursor's carbon has no sink in the model's main runs, so any that stays shuts the face, and limits the growth by assumption. A lack of deposition by the precursor alone, or a window's upper end, is therefore no sign that it's stable. In the other limit, if its carbon can also become graphite with no barrier, which may be too easy, the precursor alone first goes on depositing at 575 °C in rev-vdW-DF2. Only bare C atoms and chains become graphite, so any other fragments can jam the face, and delay that by over 100 K.", "rev-vdW-DF2": 0.0, "r²SCAN+rVV10": 0.0, "optB88-vdW": 0.0, "RPBE": 0.0}, {"member": "Hf(CH3O)(MeCp)2(CH3)", "note": "The precursor's carbon has no sink in the model's main runs, so any that stays shuts the face, and limits the growth by assumption. A lack of deposition by the precursor alone, or a window's upper end, is therefore no sign that it's stable. In the other limit, if its carbon can also become graphite with no barrier, which may be too easy, the precursor alone first goes on depositing at 650 °C in rev-vdW-DF2. Only bare C atoms and chains become graphite, so any other fragments can jam the face, and delay that by over 100 K.", "rev-vdW-DF2": 0.0, "r²SCAN+rVV10": 0.0, "optB88-vdW": 0.0, "RPBE": 0.0}, {"member": "Hf(N(CH3)2)3Cp", "note": "The precursor's carbon has no sink in the model's main runs, so any that stays shuts the face, and limits the growth by assumption. A lack of deposition by the precursor alone, or a window's upper end, is therefore no sign that it's stable. In the other limit, if its carbon can also become graphite with no barrier, which may be too easy, the precursor alone first goes on depositing at 575 °C in rev-vdW-DF2. Only bare C atoms and chains become graphite, so any other fragments can jam the face, and delay that by over 100 K.", "rev-vdW-DF2": 0.0, "r²SCAN+rVV10": 0.0, "optB88-vdW": 0.0, "RPBE": 0.0}, {"member": "Hf(N(CH3)2)4", "note": "Any metal from the precursor by itself grows at this compound face's rates, though it would soon cover the face, so such growth may be false. The precursor's carbon has no sink in the model's main runs, so any that stays shuts the face, and limits the growth by assumption. A lack of deposition by the precursor alone, or a window's upper end, is therefore no sign that it's stable. In the other limit, if its carbon can also become graphite with no barrier, which may be too easy, the precursor alone first goes on depositing at 250 °C in rev-vdW-DF2. Only bare C atoms and chains become graphite, so any other fragments can jam the face, and delay that by over 100 K. Near or below the simulated amounts of N*, DFT's layers rebuild the face or react, so their saturation is unsure, and a real face may go on reacting.", "rev-vdW-DF2": 0.0, "r²SCAN+rVV10": 0.0, "optB88-vdW": 0.0, "RPBE": 0.0}, {"member": "HfBr4", "rev-vdW-DF2": 0.0, "r²SCAN+rVV10": 0.0, "optB88-vdW": 0.0, "RPBE": 0.0}, {"member": "HfCl4", "rev-vdW-DF2": 0.0, "r²SCAN+rVV10": 0.0, "optB88-vdW": 0.0, "RPBE": 0.0}, {"member": "HfCp2Cl2", "note": "The precursor's carbon has no sink in the model's main runs, so any that stays shuts the face, and limits the growth by assumption. A lack of deposition by the precursor alone, or a window's upper end, is therefore no sign that it's stable. In the other limit, if its carbon can also become graphite with no barrier, which may be too easy, the precursor alone first goes on depositing at 575 °C in rev-vdW-DF2. Only bare C atoms and chains become graphite, so any other fragments can jam the face, and delay that by over 100 K.", "rev-vdW-DF2": 0.0, "r²SCAN+rVV10": 0.0, "optB88-vdW": 0.0, "RPBE": 0.0}, {"member": "HfCpCl3", "note": "The precursor's carbon has no sink in the model's main runs, so any that stays shuts the face, and limits the growth by assumption. A lack of deposition by the precursor alone, or a window's upper end, is therefore no sign that it's stable. In the other limit, if its carbon can also become graphite with no barrier, which may be too easy, the precursor alone first goes on depositing at 575 °C in rev-vdW-DF2. Only bare C atoms and chains become graphite, so any other fragments can jam the face, and delay that by over 100 K. ", "rev-vdW-DF2": 0.0, "r²SCAN+rVV10": 0.0, "optB88-vdW": 0.0, "RPBE": 0.0}, {"member": "HfF4", "note": "HfF3 leaves as fast as its vapour pressure in the model allows at 575 °C in r²SCAN+rVV10. That rate is an upper bound, and the pressure can be several powers of ten off, so any etching, onset or end of growth there is unsure. In rev-vdW-DF2 HfF4's dose is over 10,000 times its vapour pressure at 50 to 225 °C, so it would probably just condense there. The model doesn't let it, so any growth there may be false.", "rev-vdW-DF2": 0.0, "r²SCAN+rVV10": 0.0, "optB88-vdW": 0.0, "RPBE": 0.0}, {"member": "HfI4", "rev-vdW-DF2": 0.0, "r²SCAN+rVV10": 0.0, "optB88-vdW": 0.0, "RPBE": 0.0}], "agreement": {"margin": 25.0, "all methods but RPBE": {"on_each_member's_sign": {"agree": 0, "disagree": 0, "too_close_to_tell": 10}, "on_each_pair's_order": {"agree": 0, "disagree": 0, "too_close_to_tell": 45}}, "all methods": {"on_each_member's_sign": {"agree": 0, "disagree": 0, "too_close_to_tell": 10}, "on_each_pair's_order": {"agree": 0, "disagree": 0, "too_close_to_tell": 45}}, "r²SCAN+rVV10 against rev-vdW-DF2": {"on_each_member's_sign": {"agree": 0, "disagree": 0, "too_close_to_tell": 10}, "on_each_pair's_order": {"agree": 0, "disagree": 0, "too_close_to_tell": 45}, "mean_difference": 0.0, "mean_absolute_difference_as_percent_of_the_mean_size": null, "mean_absolute_difference_in_changes_between_members_as_percent_of_their_mean_size": null}, "optB88-vdW against rev-vdW-DF2": {"on_each_member's_sign": {"agree": 0, "disagree": 0, "too_close_to_tell": 10}, "on_each_pair's_order": {"agree": 0, "disagree": 0, "too_close_to_tell": 45}, "mean_difference": 0.0, "mean_absolute_difference_as_percent_of_the_mean_size": null, "mean_absolute_difference_in_changes_between_members_as_percent_of_their_mean_size": null}, "RPBE against rev-vdW-DF2": {"on_each_member's_sign": {"agree": 0, "disagree": 0, "too_close_to_tell": 10}, "on_each_pair's_order": {"agree": 0, "disagree": 0, "too_close_to_tell": 45}, "mean_difference": 0.0, "mean_absolute_difference_as_percent_of_the_mean_size": null, "mean_absolute_difference_in_changes_between_members_as_percent_of_their_mean_size": null}}}]}